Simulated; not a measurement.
{"series": "Selective deposition: each precursor on a layer of Hacac [acetylacetone (enol)] on amorphous Si₃N₄ with 4.3 NH₂ and 4.3 NH per nm²", "what_changes": "the precursor", "about": "These values are gathered from the members' own records, and the series may have further members that aren't given here. A pair of members is compared in the methods that have both. The methods disagree on it if two put it in opposite orders, each by more than any stated margin, and it's otherwise too close to tell if one is within that margin. Signs are counted likewise. A percentage is null where the mean size is within the margin. Agreement between methods doesn't show that they're right.", "quantities": [{"quantity": "the whole precursor's adsorption energy on the full layer, in eV", "methods_and_checks": ["Plane-wave PAW DFT on slabs in the DFT code. Learned potentials proposed the structures, r²SCAN+rVV10 converged them, and any other method is a single point on those. Energies have no zero-point terms. Each member has the fastest of its searched reactions, by transition-state theory at 250 °C and 10 Pa, so the sort can change along the series. A product can fall back until its by-product leaves, or until a further step uses it up, which is assumed to take a second. An H atom that splits off an arriving molecule on a metal is assumed not to return. The layer is one packing in a small periodic cell, on an ideal slab, and a missing molecule repeats in every cell. A real layer has a range of gaps, and boundaries and dirt, and can spread aside to make room. A co-reactant can also change it, as by hydrolysing a silane's remaining ligands. So these numbers don't say whether a real film grows. No barrier in a layer has been checked against a measurement. Forty cases on layers were searched again, from another seed and with twice the effort. In r²SCAN+rVV10, 76 bound states moved by 0.06 eV on average (5% of the binding), and three were lower by 0.2 to 0.9 eV. 126 reactions' tops moved by 0.15 eV (13% of their mean distance from the gas's level): 12 were lower by 0.2 to 1.3 eV, and 14 higher by 0.2 to 1.0. So the fastest rate at 250 °C moved over a hundredfold on 17 of 75 faces. Both searches share their potentials and their rules for sites, and can miss the same path. These are calculated steps on ideal slabs, and no forecast of whether or where a film grows, even where the methods agree. A rule that we built on such steps called 22 of 50 published cases of selective deposition rightly (44%), where always saying “no selectivity” gets 25."], "members": [{"member": "Hf(MeCp)₂Me(OMe) [methoxo(methyl)bis(methylcyclopentadienyl)hafnium]", "r²SCAN+rVV10": -0.81, "rev-vdW-DF2": -0.72, "optB88-vdW": -1.01, "HSE06-D3(BJ)": -0.83, "ωB97M-V": -0.92}, {"member": "Hf(MeCp)₂Me₂ [dimethylbis(methylcyclopentadienyl)hafnium]", "r²SCAN+rVV10": -0.77, "rev-vdW-DF2": -0.69, "optB88-vdW": -0.98, "HSE06-D3(BJ)": -0.79, "ωB97M-V": -0.88}, {"member": "Hf(NEtMe)₄ [tetrakis(ethylmethylamido)hafnium]", "r²SCAN+rVV10": -0.9, "rev-vdW-DF2": -0.72, "optB88-vdW": -1.11, "HSE06-D3(BJ)": -0.78, "ωB97M-V": -0.96}, {"member": "Hf(NMe₂)₄ [tetrakis(dimethylamido)hafnium]", "r²SCAN+rVV10": -1.04, "rev-vdW-DF2": -0.85, "optB88-vdW": -1.17, "HSE06-D3(BJ)": -0.93}, {"member": "Hf(NO₃)₄ [tetrakis(nitrato)hafnium]", "r²SCAN+rVV10": -1.66, "rev-vdW-DF2": -1.44, "optB88-vdW": -1.7, "HSE06-D3(BJ)": -1.5, "ωB97M-V": -1.61}, {"member": "Hf(OtBu)₄ [tetrakis(tert-butoxo)hafnium]", "r²SCAN+rVV10": -1.01, "rev-vdW-DF2": -0.89, "optB88-vdW": -1.4, "HSE06-D3(BJ)": -1.0, "ωB97M-V": -1.16}, {"member": "HfCl₄ [hafnium tetrachloride]", "r²SCAN+rVV10": -1.47, "rev-vdW-DF2": -1.29, "optB88-vdW": -1.44, "HSE06-D3(BJ)": -1.48, "ωB97M-V": -1.43}, {"member": "HfCp(OMe)₃ [(cyclopentadienyl)trimethoxohafnium]", "r²SCAN+rVV10": -0.87, "rev-vdW-DF2": -0.78, "optB88-vdW": -1.1, "HSE06-D3(BJ)": -0.88, "ωB97M-V": -0.93}, {"member": "HfCpCl₃ [trichloro(cyclopentadienyl)hafnium]", "r²SCAN+rVV10": -1.16, "rev-vdW-DF2": -1.0, "optB88-vdW": -1.23, "HSE06-D3(BJ)": -1.17, "ωB97M-V": -1.18}, {"member": "HfCp₂Cl₂ [dichlorobis(cyclopentadienyl)hafnium]", "r²SCAN+rVV10": -0.73, "rev-vdW-DF2": -0.7, "optB88-vdW": -0.95, "HSE06-D3(BJ)": -0.81}, {"member": "HfI₄ [hafnium tetraiodide]", "r²SCAN+rVV10": -1.54, "rev-vdW-DF2": -1.36, "optB88-vdW": -1.57, "HSE06-D3(BJ)": -1.71}, {"member": "Mo(CO)₆ [hexacarbonylmolybdenum]", "r²SCAN+rVV10": -0.51, "rev-vdW-DF2": -0.42, "optB88-vdW": -0.62, "HSE06-D3(BJ)": -0.5, "ωB97M-V": -0.54}, {"member": "Mo(C₆H₆)₂ [bis(benzene)molybdenum]", "r²SCAN+rVV10": -0.62, "rev-vdW-DF2": -0.55, "optB88-vdW": -0.77, "HSE06-D3(BJ)": -0.63}, {"member": "Mo(MeCp)(CO)₂(NO) [dicarbonyl(methylcyclopentadienyl)(nitrosyl)molybdenum]", "r²SCAN+rVV10": -0.64, "rev-vdW-DF2": -0.56, "optB88-vdW": -0.82, "HSE06-D3(BJ)": -0.65}, {"member": "Mo(NMe₂)₄ [tetrakis(dimethylamido)molybdenum]", "r²SCAN+rVV10": -0.94, "rev-vdW-DF2": -0.87, "optB88-vdW": -1.16, "HSE06-D3(BJ)": -0.54}, {"member": "Mo(NtBu)₂(NMe₂)₂ [bis(tert-butylimido)bis(dimethylamido)molybdenum]", "r²SCAN+rVV10": -0.86, "rev-vdW-DF2": -0.78, "optB88-vdW": -1.19, "HSE06-D3(BJ)": -0.89, "ωB97M-V": -0.98}, {"member": "Mo(PhEt)₂ [bis(ethylbenzene)molybdenum]", "r²SCAN+rVV10": -0.85, "rev-vdW-DF2": -0.74, "optB88-vdW": -1.11, "HSE06-D3(BJ)": -0.83}, {"member": "Mo(cht)(CO)₃ [tricarbonyl(cycloheptatriene)molybdenum]", "r²SCAN+rVV10": -0.65, "rev-vdW-DF2": -0.58, "optB88-vdW": -0.81, "HSE06-D3(BJ)": -0.65, "ωB97M-V": -0.68}, {"member": "MoCl₅ [molybdenum pentachloride]", "r²SCAN+rVV10": -1.5, "rev-vdW-DF2": -1.34, "optB88-vdW": -1.54, "HSE06-D3(BJ)": -1.46}, {"member": "MoOF₄ [tetrafluorooxomolybdenum]", "r²SCAN+rVV10": -1.31, "rev-vdW-DF2": -1.12, "optB88-vdW": -1.28, "HSE06-D3(BJ)": -1.23}, {"member": "MoO₂(acac)₂ [bis(acetylacetonato)dioxomolybdenum]", "r²SCAN+rVV10": -1.09, "rev-vdW-DF2": -0.96, "optB88-vdW": -1.33, "HSE06-D3(BJ)": -1.1}, {"member": "MoO₂Br₂ [dibromodioxomolybdenum]", "r²SCAN+rVV10": -1.0, "rev-vdW-DF2": -0.82, "optB88-vdW": -0.99, "HSE06-D3(BJ)": -1.02}, {"member": "MoO₂Cl₂ [dichlorodioxomolybdenum]", "r²SCAN+rVV10": -1.01, "rev-vdW-DF2": -0.84, "optB88-vdW": -1.0, "HSE06-D3(BJ)": -1.0}, {"member": "Ru(EtCp)₂ [bis(ethylcyclopentadienyl)ruthenium]", "r²SCAN+rVV10": -0.77, "rev-vdW-DF2": -0.67, "optB88-vdW": -0.95, "HSE06-D3(BJ)": -0.76, "ωB97M-V": -0.89}, {"member": "Ru(PhEt)(Et-chd) [(1-ethyl-1,4-cyclohexadiene)(ethylbenzene)ruthenium]", "r²SCAN+rVV10": -0.89, "rev-vdW-DF2": -0.83, "optB88-vdW": -1.21, "HSE06-D3(BJ)": -0.93}, {"member": "Ru(acac)₂(CO)₂ [bis(acetylacetonato)dicarbonylruthenium]", "r²SCAN+rVV10": -0.9, "rev-vdW-DF2": -0.8, "optB88-vdW": -1.17, "HSE06-D3(BJ)": -0.89, "ωB97M-V": -0.96}, {"member": "Ru(chd)(CO)₃ [tricarbonyl(1,3-cyclohexadiene)ruthenium]", "r²SCAN+rVV10": -0.62, "rev-vdW-DF2": -0.55, "optB88-vdW": -0.79, "HSE06-D3(BJ)": -0.62, "ωB97M-V": -0.67}, {"member": "Ru(cymene)(chd) [(1,3-cyclohexadiene)(p-cymene)ruthenium]", "r²SCAN+rVV10": -0.82, "rev-vdW-DF2": -0.76, "optB88-vdW": -1.13, "HSE06-D3(BJ)": -0.84}, {"member": "Ru(dmbd)(CO)₃ [tricarbonyl(2,3-dimethylbutadiene)ruthenium]", "r²SCAN+rVV10": -0.59, "rev-vdW-DF2": -0.53, "optB88-vdW": -0.77, "HSE06-D3(BJ)": -0.61}, {"member": "Ru(dmpd)₂ [bis(2,4-dimethylpentadienyl)ruthenium]", "r²SCAN+rVV10": -0.69, "rev-vdW-DF2": -0.61, "optB88-vdW": -0.91, "HSE06-D3(BJ)": -0.71, "ωB97M-V": -0.8}, {"member": "Ru(tmm)(CO)₃ [tricarbonyl(trimethylenemethane)ruthenium]", "r²SCAN+rVV10": -0.48, "rev-vdW-DF2": -0.42, "optB88-vdW": -0.64, "HSE06-D3(BJ)": -0.5, "ωB97M-V": -0.53}, {"member": "RuCpEt(CO)₂ [dicarbonyl(cyclopentadienyl)(ethyl)ruthenium]", "r²SCAN+rVV10": -0.67, "rev-vdW-DF2": -0.58, "optB88-vdW": -0.83, "HSE06-D3(BJ)": -0.66}, {"member": "RuCp₂ [bis(cyclopentadienyl)ruthenium]", "r²SCAN+rVV10": -0.64, "rev-vdW-DF2": -0.55, "optB88-vdW": -0.78, "HSE06-D3(BJ)": -0.62, "ωB97M-V": -0.72}, {"member": "RuO₄ [ruthenium tetroxide]", "r²SCAN+rVV10": -0.49, "rev-vdW-DF2": -0.4, "optB88-vdW": -0.56, "HSE06-D3(BJ)": -0.4}, {"member": "Ti(NMe₂)₄ [tetrakis(dimethylamido)titanium]", "r²SCAN+rVV10": -0.73, "rev-vdW-DF2": -0.66, "optB88-vdW": -0.98, "HSE06-D3(BJ)": -0.75, "ωB97M-V": -0.82}, {"member": "WCl₅ [tungsten pentachloride]", "r²SCAN+rVV10": -1.69, "rev-vdW-DF2": -1.56, "optB88-vdW": -1.75, "HSE06-D3(BJ)": -1.66}]}, {"quantity": "the energy of the fastest reaction's top on the full layer, from the reactants, in eV"}, {"quantity": "the whole precursor's adsorption energy on the layer with one molecule missing, in eV", "methods_and_checks": ["Plane-wave PAW DFT on slabs in the DFT code. Learned potentials proposed the structures, r²SCAN+rVV10 converged them, and any other method is a single point on those. Energies have no zero-point terms. Each member has the fastest of its searched reactions, by transition-state theory at 250 °C and 10 Pa, so the sort can change along the series. A product can fall back until its by-product leaves, or until a further step uses it up, which is assumed to take a second. An H atom that splits off an arriving molecule on a metal is assumed not to return. The layer is one packing in a small periodic cell, on an ideal slab, and a missing molecule repeats in every cell. A real layer has a range of gaps, and boundaries and dirt, and can spread aside to make room. A co-reactant can also change it, as by hydrolysing a silane's remaining ligands. So these numbers don't say whether a real film grows. No barrier in a layer has been checked against a measurement. Forty cases on layers were searched again, from another seed and with twice the effort. In r²SCAN+rVV10, 76 bound states moved by 0.06 eV on average (5% of the binding), and three were lower by 0.2 to 0.9 eV. 126 reactions' tops moved by 0.15 eV (13% of their mean distance from the gas's level): 12 were lower by 0.2 to 1.3 eV, and 14 higher by 0.2 to 1.0. So the fastest rate at 250 °C moved over a hundredfold on 17 of 75 faces. Both searches share their potentials and their rules for sites, and can miss the same path. These are calculated steps on ideal slabs, and no forecast of whether or where a film grows, even where the methods agree. A rule that we built on such steps called 22 of 50 published cases of selective deposition rightly (44%), where always saying “no selectivity” gets 25."], "members": [{"member": "Hf(MeCp)₂Me(OMe) [methoxo(methyl)bis(methylcyclopentadienyl)hafnium]", "r²SCAN+rVV10": -0.91, "rev-vdW-DF2": -0.8, "optB88-vdW": -1.2, "HSE06-D3(BJ)": -0.94, "ωB97M-V": -1.09}, {"member": "Hf(MeCp)₂Me₂ [dimethylbis(methylcyclopentadienyl)hafnium]", "r²SCAN+rVV10": -0.9, "rev-vdW-DF2": -0.81, "optB88-vdW": -1.17, "HSE06-D3(BJ)": -0.93, "ωB97M-V": -1.05}, {"member": "Hf(NEtMe)₄ [tetrakis(ethylmethylamido)hafnium]", "r²SCAN+rVV10": -1.17, "rev-vdW-DF2": -0.99, "optB88-vdW": -1.42, "HSE06-D3(BJ)": -1.04, "ωB97M-V": -1.22}, {"member": "Hf(NMe₂)₄ [tetrakis(dimethylamido)hafnium]", "r²SCAN+rVV10": -1.08, "rev-vdW-DF2": -0.9, "optB88-vdW": -1.22, "HSE06-D3(BJ)": -0.93, "ωB97M-V": -1.11}, {"member": "Hf(NO₃)₄ [tetrakis(nitrato)hafnium]", "r²SCAN+rVV10": -1.72, "rev-vdW-DF2": -1.51, "HSE06-D3(BJ)": -1.45, "ωB97M-V": -1.67}, {"member": "Hf(OtBu)₄ [tetrakis(tert-butoxo)hafnium]", "r²SCAN+rVV10": -1.44, "rev-vdW-DF2": -1.2, "optB88-vdW": -1.73, "ωB97M-V": -1.55}, {"member": "HfCl₄ [hafnium tetrachloride]", "r²SCAN+rVV10": -1.56, "rev-vdW-DF2": -1.35, "optB88-vdW": -1.56, "HSE06-D3(BJ)": -1.53, "ωB97M-V": -1.56}, {"member": "HfCp(OMe)₃ [(cyclopentadienyl)trimethoxohafnium]", "r²SCAN+rVV10": -0.87, "rev-vdW-DF2": -0.68, "optB88-vdW": -0.98, "HSE06-D3(BJ)": -0.71, "ωB97M-V": -0.84}, {"member": "HfCpCl₃ [trichloro(cyclopentadienyl)hafnium]", "r²SCAN+rVV10": -1.04, "rev-vdW-DF2": -0.92, "optB88-vdW": -1.14, "HSE06-D3(BJ)": -0.98, "ωB97M-V": -1.07}, {"member": "HfCp₂Cl₂ [dichlorobis(cyclopentadienyl)hafnium]", "r²SCAN+rVV10": -0.96, "rev-vdW-DF2": -0.91, "optB88-vdW": -1.27, "HSE06-D3(BJ)": -1.0, "ωB97M-V": -1.11}, {"member": "HfI₄ [hafnium tetraiodide]", "r²SCAN+rVV10": -1.66, "rev-vdW-DF2": -1.44, "optB88-vdW": -1.67, "HSE06-D3(BJ)": -1.79, "ωB97M-V": -1.74}, {"member": "Mo(CO)₆ [hexacarbonylmolybdenum]", "r²SCAN+rVV10": -0.65, "rev-vdW-DF2": -0.55, "optB88-vdW": -0.88, "HSE06-D3(BJ)": -0.62, "ωB97M-V": -0.72}, {"member": "Mo(C₆H₆)₂ [bis(benzene)molybdenum]", "r²SCAN+rVV10": -0.69, "rev-vdW-DF2": -0.62, "optB88-vdW": -0.91, "HSE06-D3(BJ)": -0.72}, {"member": "Mo(MeCp)(CO)₂(NO) [dicarbonyl(methylcyclopentadienyl)(nitrosyl)molybdenum]", "r²SCAN+rVV10": -0.82, "rev-vdW-DF2": -0.73, "optB88-vdW": -1.03, "HSE06-D3(BJ)": -0.84, "ωB97M-V": -0.94}, {"member": "Mo(NMe₂)₄ [tetrakis(dimethylamido)molybdenum]", "r²SCAN+rVV10": -1.03, "rev-vdW-DF2": -0.99, "optB88-vdW": -1.26, "HSE06-D3(BJ)": -0.55}, {"member": "Mo(NtBu)₂(NMe₂)₂ [bis(tert-butylimido)bis(dimethylamido)molybdenum]", "r²SCAN+rVV10": -0.89, "rev-vdW-DF2": -0.79, "optB88-vdW": -1.22, "HSE06-D3(BJ)": -0.89, "ωB97M-V": -1.0}, {"member": "Mo(PhEt)₂ [bis(ethylbenzene)molybdenum]", "r²SCAN+rVV10": -0.94, "rev-vdW-DF2": -0.86, "optB88-vdW": -1.28, "HSE06-D3(BJ)": -0.89}, {"member": "Mo(cht)(CO)₃ [tricarbonyl(cycloheptatriene)molybdenum]", "r²SCAN+rVV10": -0.8, "rev-vdW-DF2": -0.69, "optB88-vdW": -1.06, "HSE06-D3(BJ)": -0.71, "ωB97M-V": -0.86}, {"member": "MoCl₅ [molybdenum pentachloride]", "r²SCAN+rVV10": -1.51, "rev-vdW-DF2": -1.37, "optB88-vdW": -1.6, "HSE06-D3(BJ)": -1.41}, {"member": "MoOF₄ [tetrafluorooxomolybdenum]", "r²SCAN+rVV10": -1.31, "rev-vdW-DF2": -1.07, "optB88-vdW": -1.27, "HSE06-D3(BJ)": -1.14}, {"member": "MoO₂(acac)₂ [bis(acetylacetonato)dioxomolybdenum]", "r²SCAN+rVV10": -1.13, "rev-vdW-DF2": -0.96, "optB88-vdW": -1.35, "HSE06-D3(BJ)": -1.15, "ωB97M-V": -1.17}, {"member": "MoO₂Br₂ [dibromodioxomolybdenum]", "r²SCAN+rVV10": -1.01, "rev-vdW-DF2": -0.8, "optB88-vdW": -1.05, "HSE06-D3(BJ)": -0.98}, {"member": "MoO₂Cl₂ [dichlorodioxomolybdenum]", "r²SCAN+rVV10": -1.02, "rev-vdW-DF2": -0.82, "optB88-vdW": -1.06, "HSE06-D3(BJ)": -0.95, "ωB97M-V": -1.03}, {"member": "Ru(EtCp)₂ [bis(ethylcyclopentadienyl)ruthenium]", "r²SCAN+rVV10": -0.85, "rev-vdW-DF2": -0.76, "optB88-vdW": -1.09, "HSE06-D3(BJ)": -0.85, "ωB97M-V": -0.94}, {"member": "Ru(PhEt)(Et-chd) [(1-ethyl-1,4-cyclohexadiene)(ethylbenzene)ruthenium]", "r²SCAN+rVV10": -0.85, "rev-vdW-DF2": -0.72, "optB88-vdW": -1.12, "HSE06-D3(BJ)": -0.84}, {"member": "Ru(acac)₂(CO)₂ [bis(acetylacetonato)dicarbonylruthenium]", "r²SCAN+rVV10": -0.87, "rev-vdW-DF2": -0.74, "optB88-vdW": -1.18, "HSE06-D3(BJ)": -0.81, "ωB97M-V": -1.0}, {"member": "Ru(chd)(CO)₃ [tricarbonyl(1,3-cyclohexadiene)ruthenium]", "r²SCAN+rVV10": -0.79, "rev-vdW-DF2": -0.68, "optB88-vdW": -0.99, "HSE06-D3(BJ)": -0.76, "ωB97M-V": -0.86}, {"member": "Ru(cymene)(chd) [(1,3-cyclohexadiene)(p-cymene)ruthenium]", "r²SCAN+rVV10": -0.87, "rev-vdW-DF2": -0.74, "optB88-vdW": -1.16, "HSE06-D3(BJ)": -0.82}, {"member": "Ru(dmbd)(CO)₃ [tricarbonyl(2,3-dimethylbutadiene)ruthenium]", "r²SCAN+rVV10": -0.78, "rev-vdW-DF2": -0.71, "optB88-vdW": -1.08, "HSE06-D3(BJ)": -0.71, "ωB97M-V": -0.86}, {"member": "Ru(dmpd)₂ [bis(2,4-dimethylpentadienyl)ruthenium]", "r²SCAN+rVV10": -0.86, "rev-vdW-DF2": -0.8, "optB88-vdW": -1.18, "HSE06-D3(BJ)": -0.81, "ωB97M-V": -0.97}, {"member": "Ru(tmm)(CO)₃ [tricarbonyl(trimethylenemethane)ruthenium]", "r²SCAN+rVV10": -0.66, "rev-vdW-DF2": -0.58, "optB88-vdW": -0.9, "HSE06-D3(BJ)": -0.58, "ωB97M-V": -0.71}, {"member": "RuCpEt(CO)₂ [dicarbonyl(cyclopentadienyl)(ethyl)ruthenium]", "r²SCAN+rVV10": -0.85, "rev-vdW-DF2": -0.78, "optB88-vdW": -1.14, "HSE06-D3(BJ)": -0.79, "ωB97M-V": -0.93}, {"member": "RuCp₂ [bis(cyclopentadienyl)ruthenium]", "r²SCAN+rVV10": -0.74, "rev-vdW-DF2": -0.65, "optB88-vdW": -0.9, "HSE06-D3(BJ)": -0.73, "ωB97M-V": -0.81}, {"member": "RuO₄ [ruthenium tetroxide]", "r²SCAN+rVV10": -0.63, "rev-vdW-DF2": -0.48, "optB88-vdW": -0.69, "HSE06-D3(BJ)": -0.49}, {"member": "Ti(NMe₂)₄ [tetrakis(dimethylamido)titanium]", "r²SCAN+rVV10": -0.66, "rev-vdW-DF2": -0.5, "optB88-vdW": -0.79, "HSE06-D3(BJ)": -0.49, "ωB97M-V": -0.64}, {"member": "TiCl₄ [titanium tetrachloride]", "r²SCAN+rVV10": -1.12, "rev-vdW-DF2": -0.94, "optB88-vdW": -1.14, "HSE06-D3(BJ)": -1.09, "ωB97M-V": -1.06}, {"member": "WCl₅ [tungsten pentachloride]", "r²SCAN+rVV10": -1.72, "rev-vdW-DF2": -1.63, "optB88-vdW": -1.88, "HSE06-D3(BJ)": -1.65}]}, {"quantity": "the energy of the fastest reaction's top on the layer with one molecule missing, from the reactants, in eV"}]}